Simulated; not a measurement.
{"formula": "Ca2Ni3N2", "space_group": "Cmce", "property": "magnetic ground state among collinear orders", "method": {"name": "r²SCAN", "program": "dft", "known_error": "On metals of V to Ni other than oxides and halides in our tests, it told rightly whether a magnet has a net moment or is an antiferromagnet in 82 of 96, made strong magnets' net moments 14% too large on average, and gave moments to 13 of 22 that have no magnetic order. Its competing phases and elements may have used any of our builds. Put on one zero, their energies agreed within 0.13 meV per atom in nine of ten, but about one magnetic run in fifty ended in another state."}, "notes": ["The moments are spins alone, and a site's is that within a sphere whose radius is about 0.4 of its atom's shortest bond.", "A label such as Ni1 counts that element's sites, in the structure's order.", "Plain r²SCAN's moments in the antiferromagnetic metals that we tested were about right where the measured ones are large, but 1 to 2 μB too high where those are about 2 μB or less. Plain r²SCAN also gives moments, small or large, to many metals that have no magnetic order."], "caution": "Some of these results are doubtful; see the notes after them.", "structure": {"cell": {"a": 7.106, "b": 9.016, "c": 6.75}, "sites": [["Ca", "8f", 0, 0.1704, 0.4053], ["Ni", "4a", 0, 0, 0], ["Ni", "8e", 0.25, 0.4186, 0.25], ["N", "8f", 0, 0.0785, 0.7452]], "relaxed_in": "r²SCAN", "starting_structure": "a guess, made by putting other elements into another crystal's structure, and relaxing or resizing it with learned potentials"}, "values": {"magnetic_order": "antiferromagnetic", "kind_of_order_is_decided_in_this_method": false, "net_moment_μB_per_formula_unit": 0.0, "site_moments_μB": {"Ni1": [0.47, -0.47], "Ni2": [0.54, -0.54], "N": [0.15, -0.15]}, "list_of_orders": [{"order": "the ground state's order (spins opposed in none of the Ni2–Ni2 pairs at 3.55 Å, none at 3.68 Å, all of the Ni1–Ni2 pairs at 4.50 Å, all of the Ni2–Ni2 pairs at 4.51 Å and none of the Ni1–Ni1 pairs at 4.90 Å)", "energy_meV_per_magnetic_atom": -2.0}, {"order": "parallel spins", "energy_meV_per_magnetic_atom": 0}, {"order": "spins opposed in none of the Ni2–Ni2 pairs at 3.55 Å, all at 3.68 Å and none at 4.51 Å (0.5 μB on only 2/3 of the Ni)", "energy_meV_per_magnetic_atom": 18.3}]}, "ground_state": {"method": "r²SCAN", "program": "dft", "energy_above_hull_meV_per_atom": 56}, "notes_on_the_results": {"notes": ["By their coarse meshes of k-points, the list's energies can be several meV off.", "The magnetic order is undecided, since the lowest states are too close to rank with confidence. One of them has a net moment of 1.7 μB per formula unit, and the values are for another. Spins are parallel out to 3.68 Å, and opposed in all of the Ni1–Ni2 pairs at 4.50 Å and in all of the Ni2–Ni2 pairs at 4.51 Å. The pairs that N bridges at over 140° are Ni–N–Ni at 3.55 Å (177°), all parallel.", "This is the lowest state found from 19 collinear starts. The list's distances and energies, per Ni, are from rougher runs with fewer k-points, on the structure relaxed from parallel spins. With the two compared states relaxed and with the full k-points, this state lies 1.7 meV per Ni below parallel spins. The list leaves out further states, from +19.4 up.", "Without a U, r²SCAN may turn an insulating nitride with moments into a metal: in our tests HSE06 opened a gap of over 0.3 eV in 12 of 40 such metals."]}}